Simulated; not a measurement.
{"series": "OH replaced by Cl, on α-quartz SiO₂(0001) with 9.7 geminal silanols per nm²", "what_changes": "the coverage", "about": "These values are gathered from the members' own records, and the series may have further members that aren't given here. A pair of members is compared in the methods that have both. The methods disagree on it if two put it in opposite orders, each by more than any stated margin, and it's otherwise too close to tell if one is within that margin. Signs are counted likewise. A percentage is null where the mean size is within the margin. Agreement between methods doesn't show that they're right.", "quantities": [{"quantity": "the mean energy of OH(surface) + HCl(g) → Cl(surface) + H₂O(g), in eV", "methods_and_checks": ["r²SCAN+rVV10, on the lowest structures that a search on learned potentials and DFT's relaxations found. A mean or a change counts from the starting surface. RPBE, rev-vdW-DF2 and HSE06 are single points on the r²SCAN+rVV10 structures and lattice, and of those only rev-vdW-DF2 has dispersion. The cell keeps the untreated lattice, so a modified layer can be strained. Energies have no zero-point, thermal or spin–orbit terms, and none is a barrier. These values haven't been checked against measurements."], "members": [{"member": "0.7 per nm², or 1/7 for each (1×1) cell of the unreconstructed face", "note": "The added atoms lie on the surface, and break none of its back bonds.", "r²SCAN+rVV10": 0.49, "RPBE": 0.48, "rev-vdW-DF2": 0.48, "HSE06": 0.5}, {"member": "3.5 per nm², or 5/7 for each (1×1) cell of the unreconstructed face", "note": "The added atoms lie on the surface, and break none of its back bonds.", "r²SCAN+rVV10": 0.45, "RPBE": 0.48, "rev-vdW-DF2": 0.45, "HSE06": 0.48}, {"member": "6.3 per nm², or 9/7 for each (1×1) cell of the unreconstructed face", "note": "Back bonds broken in the cell, besides those of the atoms that were exchanged: 1. Added atoms that lie beneath a neighbour: 0. Atoms other than H, N, O, S and halogens that lie over 1.2 Å from the starting places that they best match: 1 Si (up to 6.8 Å; 1 lifted by over 1.5 Å, and at most 1.8). New bonds to the starting surface's terminal groups aren't counted, though those can take part. A structure with no broken back bond, and no added atom beneath a neighbour, is within 0.01 eV for each added atom, which is too near to rank. Formed, and still on the surface: 1 HCl.", "r²SCAN+rVV10": 0.45, "RPBE": 0.37, "rev-vdW-DF2": 0.43, "HSE06": 0.44}, {"member": "9.7 per nm², or 2 for each (1×1) cell of the unreconstructed face", "note": "Back bonds broken in the cell, besides those of the atoms that were exchanged: 2. Added atoms that lie beneath a neighbour: 0. Atoms other than H, N, O, S and halogens that lie over 1.2 Å from the starting places that they best match: 4 Si (up to 6.9 Å; 2 lifted by over 1.5 Å, and at most 5.3). New bonds among the surface's own atoms: 2 Si–O. New bonds to the starting surface's terminal groups aren't counted, though those can take part.", "r²SCAN+rVV10": 0.48, "RPBE": 0.37, "rev-vdW-DF2": 0.44, "HSE06": 0.45}], "agreement": {"margin": 0.03, "all methods": {"on_each_member's_sign": {"agree": 4, "disagree": 0}, "on_each_pair's_order": {"agree": 1, "disagree": 0, "too_close_to_tell": 5}}, "RPBE against r²SCAN+rVV10": {"on_each_member's_sign": {"agree": 4, "disagree": 0}, "on_each_pair's_order": {"agree": 1, "disagree": 0, "too_close_to_tell": 5}, "mean_difference": -0.0425, "mean_absolute_difference_as_percent_of_the_mean_size": 12.3, "mean_absolute_difference_in_changes_between_members_as_percent_of_their_mean_size": null}, "rev-vdW-DF2 against r²SCAN+rVV10": {"on_each_member's_sign": {"agree": 4, "disagree": 0}, "on_each_pair's_order": {"agree": 1, "disagree": 0, "too_close_to_tell": 5}, "mean_difference": -0.0175, "mean_absolute_difference_as_percent_of_the_mean_size": 3.7, "mean_absolute_difference_in_changes_between_members_as_percent_of_their_mean_size": null}, "HSE06 against r²SCAN+rVV10": {"on_each_member's_sign": {"agree": 4, "disagree": 0}, "on_each_pair's_order": {"agree": 1, "disagree": 0, "too_close_to_tell": 5}, "mean_difference": 0.0, "mean_absolute_difference_as_percent_of_the_mean_size": 4.3, "mean_absolute_difference_in_changes_between_members_as_percent_of_their_mean_size": null}}}, {"quantity": "the rise of the vacuum level over the slab's inside, in eV", "methods_and_checks": [{"for": ["0.7 per nm², or 1/7 for each (1×1) cell of the unreconstructed face", "3.5 per nm², or 5/7 for each (1×1) cell of the unreconstructed face"], "about": "r²SCAN+rVV10, on the lowest structures that a search on learned potentials and DFT's relaxations found. A mean or a change counts from the starting surface. RPBE, rev-vdW-DF2 and HSE06 are single points on the r²SCAN+rVV10 structures and lattice, and of those only rev-vdW-DF2 has dispersion. The cell keeps the untreated lattice, so a modified layer can be strained. Energies have no zero-point, thermal or spin–orbit terms, and none is a barrier. These values haven't been checked against measurements."}, {"for": ["6.3 per nm², or 9/7 for each (1×1) cell of the unreconstructed face", "9.7 per nm², or 2 for each (1×1) cell of the unreconstructed face"], "about": "r²SCAN+rVV10, on the lowest structures that a search on learned potentials and DFT's relaxations found. A mean or a change counts from the starting surface. RPBE, rev-vdW-DF2 and HSE06 are single points on the r²SCAN+rVV10 structures and lattice, and of those only rev-vdW-DF2 has dispersion. The cell keeps the untreated lattice, so a modified layer can be strained. Energies have no zero-point, thermal or spin–orbit terms, and none is a barrier. These values haven't been checked against measurements. A rebuilt layer's shift of levels depends on the structure that its search ended in, which all the methods share. In 76 such layers a second search moved it by a mean 22% (0.24 eV) in r²SCAN+rVV10, and by up to 2 eV, with a change of sign. It moved 78 plain overlayers' shifts by a mean 4%, and seven of those by 0.05 to 0.5 eV."}], "members": [{"member": "0.7 per nm², or 1/7 for each (1×1) cell of the unreconstructed face", "r²SCAN+rVV10": -0.01, "RPBE": 0.0, "rev-vdW-DF2": -0.01, "HSE06": -0.01}, {"member": "3.5 per nm², or 5/7 for each (1×1) cell of the unreconstructed face", "r²SCAN+rVV10": 0.13, "RPBE": 0.14, "rev-vdW-DF2": 0.11, "HSE06": 0.12}, {"member": "6.3 per nm², or 9/7 for each (1×1) cell of the unreconstructed face", "r²SCAN+rVV10": 0.35, "RPBE": 0.36, "rev-vdW-DF2": 0.32, "HSE06": 0.34}, {"member": "9.7 per nm², or 2 for each (1×1) cell of the unreconstructed face", "r²SCAN+rVV10": 0.46, "RPBE": 0.47, "rev-vdW-DF2": 0.41, "HSE06": 0.45}], "agreement": {"margin": 0.03, "all methods": {"on_each_member's_sign": {"agree": 3, "disagree": 0, "too_close_to_tell": 1}, "on_each_pair's_order": {"agree": 6, "disagree": 0}}, "RPBE against r²SCAN+rVV10": {"on_each_member's_sign": {"agree": 3, "disagree": 0, "too_close_to_tell": 1}, "on_each_pair's_order": {"agree": 6, "disagree": 0}, "mean_difference": 0.01, "mean_absolute_difference_as_percent_of_the_mean_size": 4.2, "mean_absolute_difference_in_changes_between_members_as_percent_of_their_mean_size": 0.0}, "rev-vdW-DF2 against r²SCAN+rVV10": {"on_each_member's_sign": {"agree": 3, "disagree": 0, "too_close_to_tell": 1}, "on_each_pair's_order": {"agree": 6, "disagree": 0}, "mean_difference": -0.025, "mean_absolute_difference_as_percent_of_the_mean_size": 10.5, "mean_absolute_difference_in_changes_between_members_as_percent_of_their_mean_size": 9.8}, "HSE06 against r²SCAN+rVV10": {"on_each_member's_sign": {"agree": 3, "disagree": 0, "too_close_to_tell": 1}, "on_each_pair's_order": {"agree": 6, "disagree": 0}, "mean_difference": -0.0075, "mean_absolute_difference_as_percent_of_the_mean_size": 3.2, "mean_absolute_difference_in_changes_between_members_as_percent_of_their_mean_size": 1.8}}}, {"quantity": "the energy to take off SiCl₄(g), in eV", "methods_and_checks": ["r²SCAN+rVV10. Each value is one local removal from the lowest structure that a search found, with ligands from within 5 Å. What stays behind was only relaxed, so a value is an upper bound, and can jump by several eV between members with the atom that was within reach and how well its hole heals. All the methods share those structures, so their agreement doesn't make such a jump a trend in etching. None has been checked against a measurement. RPBE, rev-vdW-DF2 and HSE06 are single points on the r²SCAN+rVV10 structures and lattice, and of those only rev-vdW-DF2 has dispersion. The cell keeps the untreated lattice, so a modified layer can be strained. Energies have no zero-point, thermal or spin–orbit terms, and none is a barrier."], "members": [{"member": "3.5 per nm², or 5/7 for each (1×1) cell of the unreconstructed face", "note": "Bonds cut: 3 Si–O and 3 Si–Cl. It had 1 of its 4 ligands, and took 3 from other atoms.", "r²SCAN+rVV10": 8.02, "RPBE": 5.58, "rev-vdW-DF2": 7.38, "HSE06": 7.07}, {"member": "6.3 per nm², or 9/7 for each (1×1) cell of the unreconstructed face", "note": "Bonds cut: 2 Si–O, 1 Cl–H and 1 Si–Cl. It had 2 of its 4 ligands, and took 2 from other atoms.", "r²SCAN+rVV10": 1.84, "RPBE": 0.33, "rev-vdW-DF2": 1.61, "HSE06": 1.03}, {"member": "9.7 per nm², or 2 for each (1×1) cell of the unreconstructed face", "note": "Bonds cut: 2 Si–O and 2 Si–Cl. It had 2 of its 4 ligands, and took 2 from other atoms.", "r²SCAN+rVV10": 1.39, "RPBE": 0.11, "rev-vdW-DF2": 1.22, "HSE06": 0.66}], "agreement": {"margin": 0.03, "all methods": {"on_each_member's_sign": {"agree": 3, "disagree": 0}, "on_each_pair's_order": {"agree": 3, "disagree": 0}}, "RPBE against r²SCAN+rVV10": {"on_each_member's_sign": {"agree": 3, "disagree": 0}, "on_each_pair's_order": {"agree": 3, "disagree": 0}, "mean_difference": -1.74, "mean_absolute_difference_as_percent_of_the_mean_size": 46.5, "mean_absolute_difference_in_changes_between_members_as_percent_of_their_mean_size": 17.5}, "rev-vdW-DF2 against r²SCAN+rVV10": {"on_each_member's_sign": {"agree": 3, "disagree": 0}, "on_each_pair's_order": {"agree": 3, "disagree": 0}, "mean_difference": -0.347, "mean_absolute_difference_as_percent_of_the_mean_size": 9.2, "mean_absolute_difference_in_changes_between_members_as_percent_of_their_mean_size": 7.1}, "HSE06 against r²SCAN+rVV10": {"on_each_member's_sign": {"agree": 3, "disagree": 0}, "on_each_pair's_order": {"agree": 3, "disagree": 0}, "mean_difference": -0.83, "mean_absolute_difference_as_percent_of_the_mean_size": 22.1, "mean_absolute_difference_in_changes_between_members_as_percent_of_their_mean_size": 3.3}}}]}